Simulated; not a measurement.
{"material": "Fm-3m DyH₂(111) on Cmcm BaPdS₂(110)", "family": "metals on semiconductors and insulators", "design": {"substrate": "BaPdS2", "film": "DyH2", "fit": 1}, "method": "One abrupt interface between two stoichiometric slabs in vacuum, at 0 K, with the film strained to the substrate. Indices are on the axes of each space group's standard setting. Each crystal was relaxed beforehand in r²SCAN+rVV10 in VASP. The learned potential PET-MAD ranked its faces and endings, and with D3 chose the arrangement, and but for magnetic metals and some other magnets set the film's thinning and inner displacements and each slab's far face, which DFT holds as they are. r²SCAN+rVV10 in our DFT code (PAW, 480 eV, dipole correction) relaxed up to 6 Å on each side of the interface, and the same atoms of each slab alone, for up to three pairs of endings. The values are those of the pair with the highest work of separation less the cost of its two cuts, which is the potential's less what the bare slabs gain in DFT. Band edges are those of the unstrained bulk crystals in HSE06, plus any spin–orbit shift from r²SCAN in VASP, lined up by the atoms' potentials in each slab's middle, and followed to the interface along any field there.", "check_against_measurements": {"summary": "The barriers were compared with published measurements on 249 pairs, whatever face was measured and with a pair's two barriers related by its measured gap, and were 0.45 eV off for electrons and 0.53 for holes (root mean square), with the largest misses on wide gaps. Their differences between two substrates under one metal beat predicting none, though for electrons only narrowly without the gaps of over 5 eV, but those between two metals on one substrate didn't: they were 0.44 eV off against 0.38, though 70% of those measured at 0.2 eV or more had the right sign. The works were compared with those of 62 pairs, mostly from liquid drops on ceramics or glass and then raised by 28% (the median by which the solid metals' calculated surface energies exceed their liquids' measured surface tensions), and were 0.76 J/m² too high on average, most of all on nitrides, SiC and diamond, and their differences were worse than predicting none (1.04 against 0.54 J/m²). The dipole is unchecked. Where two metals' barriers were calculated to differ by 0.65 eV or more, the measured difference was typically a third of that, so a ranking of metals is the calculation's, and may not hold in real contacts. The 25 electron barriers that were calculated at 0.6 eV or less, with 1.5 eV or more for holes, were 0.5 eV too low on average. About a fifth of the library was added after this comparison: most of its magnets, ordered alloys and semimetals, every crystal of over 24 atoms, and those with Pr, Nd or a noble gas. Eleven electron barriers with those metals, seven of them Cr's, were then 0.77 eV off, or 0.43 without Cr on BN, which was 2.2 eV too low. Three more were stopped unfinished.", "properties": {"electron barrier": {"bar": "missed, with an error in a change of substrate of 0.63 eV, against a bar of 0.40 and 1.31 for predicting no change", "least_change_taken_as_resolved": "0.65 eV"}, "hole barrier": {"bar": "missed, with an error in a change of substrate of 0.80 eV, against a bar of 0.40 and 1.71 for predicting no change", "least_change_taken_as_resolved": "0.8 eV"}}, "failed": {"a barrier's change between two metals on one substrate": "an error of 0.44 eV, against a bar of 0.40 and 0.38 for predicting no change", "work of separation": "an error in a change of 1.04 J/m², against a bar of 0.45 and 0.54 for predicting no change"}}, "known_limit": "Against measurements of liquid metals on crystals with a gap, this method's works of separation did worse than predicting no change. They are those of ideal, clean faces, and can be many times the measured ones, above all on diamond, SiC and nitrides. Where our DFT code holds a lanthanide's 4f shell in the core, it uses pslibrary's PAW files with an added f projector. That projector was set by agreement with VASP, so a repeat in VASP isn't wholly independent.", "warnings": ["The 4f electrons of Dy are held in the core, as for a trivalent atom, by pslibrary's PAW files with an added f projector that was set by agreement with VASP.", "Nothing tests how far the two crystals would react in time, or whether this interface could be grown. Other faces, endings or oxygen contents can give very different values."], "caution": "Some of these results are doubtful; see the notes after them.", "substrate": {"formula": "BaPdS2", "space_group": "Cmcm", "lattice_lengths_A": [6.777, 10.667, 5.605], "face": "(110)", "cells_in_the_ending": 1, "outer_planes_before_relaxing": "BaS, S at 1.2 Å, Pd₂ at 2.0 Å, S at 2.8 Å", "on_the_relaxed_bare_face": "each element's outermost atom lies at a depth of 0.0 Å for S, 0.2 Å for Ba and 1.9 Å for Pd", "hse06_gap_eV": 1.2, "r2scan_rvv10_gap_without_spin_orbit_coupling_eV": 0.33, "spin_orbit_coupling_included": true, "bare_ionisation_energy_eV": 4.14, "bare_electron_affinity_eV": 2.93}, "film": {"formula": "DyH2", "space_group": "Fm-3m", "lattice_lengths_A": [5.168, 5.168, 5.168], "face": "(111)", "cells_in_the_ending": 1, "outer_planes_before_relaxing": "H, Dy at 0.7 Å, H at 1.5 Å, H at 3.0 Å", "on_the_relaxed_bare_face": "each element's outermost atom lies at a depth of 0.0 Å for H and 0.9 Å for Dy", "note": "The lattice lengths are the unstrained crystal's, and the bare levels the strained film's.", "bare_work_function_eV": 2.93}, "fit": "6 cells of DyH₂(111) on 2 of BaPdS₂(110), with [1-21] along [1-10], in 70.8 Å² and 136 atoms; the film is strained by +2.2% and −0.2% in the plane and −0.2% along its normal", "values": {"electron_barrier_eV": -0.06, "hole_barrier_eV": 1.26, "work_of_separation_J_per_m2": 1.63, "shortest_distance_across_A": 1.67, "interface_dipole_eV": 0.05}, "standard_errors": {"electron_barrier_eV": 0.2, "hole_barrier_eV": 0.2, "interface_dipole_eV": 0.2}, "definitions": {"electron_barrier_eV": "The substrate's conduction edge less the Fermi level.", "hole_barrier_eV": "The Fermi level less the substrate's valence edge.", "work_of_separation_J_per_m2": "The energy to part the interface into two relaxed slabs, with the film still strained.", "shortest_distance_across_A": "The shortest distance between an atom of the substrate and one of the film.", "interface_dipole_eV": "How far joining raises the film's levels against the substrate's, from where a common vacuum level puts them.", "standard_errors": "Rough allowances for tied endings, a field in a slab, charge in r²SCAN's bands or a semimetal's gap on the k-mesh. They aren't statistical, and leave out the method's own error."}, "search": ["the learned potential PET-MAD, with D3's dispersion, relaxed 32 placings, and has a work of separation of 1.59 J/m² for this one", "BaPdS₂ ends, before relaxing and in one cell of its face, in BaS, S at 1.2 Å, Pd₂ at 2.0 Å, S at 2.8 Å", "DyH₂ ends, before relaxing and in one cell of its face, in H, Dy at 0.7 Å, H at 1.5 Å, H at 3.0 Å", "the potential has no spin, and was given Y in place of Dy"], "other_endings": [], "bonding": "shortest distance across 1.67 Å (H–Pd, the film's atom first); contacts within 1.17 times their covalent radii and 0.7 Å of both atoms' shortest: H–Pd 1.4 per nm² at 1.67 Å, Dy–S 16.9 per nm² at 2.58–3.07 Å, Dy–Pd 1.4 per nm² at 3.08 Å", "structure": {"cell_A": [[0.0, 6.319, 0.0], [-11.21, 0.0, 0.0], [0.0, 0.0, 48.0]], "symbols": "Ba S S Pd Pd S S Ba Ba S S Pd Pd S S Ba Ba S S Pd Pd S S Ba Ba S S Pd Pd S S Ba Ba S S Pd Pd S S Ba Ba S S Pd Pd S S Ba Ba S S Pd Pd S S Ba Ba S S Pd Pd S S Ba H Dy H H Dy H H Dy H H Dy H H Dy H H Dy H H Dy H H Dy H H Dy H H Dy H H Dy H H Dy H H Dy H H Dy H H Dy H H Dy H H Dy H H Dy H H Dy H H Dy H H Dy H H Dy H H Dy H H Dy H", "substrate_atoms": 64, "positions_from_the_learned_potential_A": [[-1.4, 1.13, 7.48], [-1.4, 4.35, 7.27], [-4.2, 6.27, 8.3], [-2.81, 4.51, 9.15], [-5.59, 4.5, 9.15], [-1.4, 2.8, 10.02], [-4.2, 4.59, 11.1], [-4.2, 1.38, 11.2], [-1.4, 4.12, 12.91], [-1.4, 0.94, 13.0], [-4.2, 2.68, 14.1], [-2.8, 0.95, 14.91], [-5.6, 0.95, 14.91], [-1.4, 5.54, 15.71], [-4.2, 0.96, 16.82], [-4.2, 4.1, 16.91], [-1.4, 0.49, 18.63], [-1.4, 3.63, 18.72], [-4.2, 5.36, 19.82], [-2.8, 3.63, 20.63], [-5.6, 3.63, 20.63], [-1.4, 1.9, 21.43], [-4.2, 3.64, 22.54], [-4.2, 0.46, 22.63], [-1.36, 3.34, 24.28], [-1.44, 0.19, 24.87], [-4.25, 2.6, 25.47], [-2.83, 1.17, 26.7], [-5.48, 1.98, 27.35], [-1.19, 4.41, 28.92], [-3.14, 1.0, 29.0], [-4.68, 5.22, 26.92], [-7.0, 1.13, 7.48], [-7.01, 4.35, 7.27], [-9.81, 6.27, 8.3], [-8.41, 4.51, 9.15], [-11.2, 4.5, 9.15], [-7.0, 2.8, 10.02], [-9.81, 4.59, 11.1], [-9.81, 1.38, 11.2], [-7.01, 4.12, 12.91], [-7.01, 0.94, 13.0], [-9.81, 2.68, 14.1], [-8.41, 0.95, 14.91], [0.0, 0.95, 14.91], [-7.01, 5.54, 15.71], [-9.81, 0.96, 16.82], [-9.81, 4.1, 16.91], [-7.01, 0.49, 18.63], [-7.01, 3.63, 18.72], [-9.81, 5.36, 19.82], [-8.41, 3.63, 20.63], [0.0, 3.63, 20.63], [-7.01, 1.9, 21.43], [-9.81, 3.64, 22.54], [-9.81, 0.46, 22.63], [-7.04, 2.95, 24.24], [-6.98, 5.96, 24.77], [-9.7, 2.46, 25.77], [-8.24, 1.99, 27.55], [-0.2, 1.08, 26.68], [-6.77, 0.74, 28.88], [-10.5, 1.1, 28.9], [-9.2, 5.29, 26.89], [-3.08, 1.2, 40.73], [-3.08, 5.4, 39.81], [-4.95, 0.12, 39.15], [-3.08, 5.4, 37.62], [-4.95, 0.12, 36.86], [-3.08, 1.16, 36.12], [-4.93, 0.1, 34.58], [-3.06, 1.15, 33.86], [-3.07, 5.33, 33.08], [-3.11, 1.23, 31.71], [-2.96, 5.36, 30.78], [-4.94, 0.03, 31.24], [-6.81, 1.2, 40.73], [-6.82, 5.4, 39.81], [-8.69, 0.12, 39.15], [-6.82, 5.4, 37.62], [-8.68, 0.12, 36.86], [-6.82, 1.16, 36.12], [-8.68, 0.1, 34.58], [-6.81, 1.17, 33.9], [-6.81, 5.37, 33.15], [-6.85, 1.23, 31.72], [-6.82, 5.36, 30.92], [-8.71, 0.0, 30.9], [-4.95, 4.36, 40.73], [-4.95, 2.24, 39.81], [-6.82, 3.28, 39.15], [-4.95, 2.24, 37.62], [-6.81, 3.27, 36.86], [-4.95, 4.32, 36.12], [-6.81, 3.28, 34.59], [-4.94, 4.29, 33.87], [-4.94, 2.18, 33.08], [-5.01, 4.19, 31.62], [-4.96, 2.11, 30.65], [-6.81, 3.34, 30.16], [-10.55, 1.2, 40.73], [-10.55, 5.4, 39.81], [-1.22, 0.12, 39.15], [-10.55, 5.4, 37.62], [-1.21, 0.12, 36.86], [-10.55, 1.16, 36.12], [-1.2, 0.1, 34.57], [-10.55, 1.15, 33.85], [-10.55, 5.33, 33.06], [-10.48, 1.18, 31.69], [-10.67, 5.39, 30.75], [-1.2, 0.13, 31.4], [-8.68, 4.36, 40.73], [-8.68, 2.24, 39.81], [-10.56, 3.28, 39.15], [-8.68, 2.24, 37.62], [-10.55, 3.27, 36.86], [-8.68, 4.32, 36.12], [-10.54, 3.26, 34.58], [-8.68, 4.29, 33.88], [-8.69, 2.18, 33.08], [-8.6, 4.22, 31.64], [-8.67, 2.12, 30.64], [-10.47, 3.27, 30.76], [-1.21, 4.36, 40.73], [-1.21, 2.24, 39.81], [-3.08, 3.28, 39.15], [-1.21, 2.24, 37.62], [-3.08, 3.27, 36.86], [-1.21, 4.32, 36.12], [-3.08, 3.26, 34.58], [-1.2, 4.28, 33.89], [-1.2, 2.2, 33.07], [-1.22, 4.22, 31.74], [-1.21, 2.25, 30.53], [-3.16, 3.26, 30.67]], "relaxed_positions_A": [[-1.4, 1.13, 7.48], [-1.4, 4.35, 7.27], [-4.2, 6.27, 8.3], [-2.81, 4.51, 9.15], [-5.59, 4.5, 9.15], [-1.4, 2.8, 10.02], [-4.2, 4.59, 11.1], [-4.2, 1.38, 11.2], [-1.4, 4.12, 12.91], [-1.4, 0.94, 13.0], [-4.2, 2.68, 14.1], [-2.8, 0.95, 14.91], [-5.6, 0.95, 14.91], [-1.4, 5.54, 15.71], [-4.2, 0.96, 16.82], [-4.2, 4.1, 16.91], [-1.4, 0.49, 18.63], [-1.4, 3.63, 18.72], [-4.2, 5.36, 19.82], [-2.8, 3.63, 20.63], [-5.6, 3.63, 20.63], [-1.4, 1.9, 21.43], [-4.2, 3.64, 22.54], [-4.2, 0.46, 22.63], [-1.35, 3.45, 24.26], [-1.01, 0.37, 24.78], [-4.12, 2.51, 25.6], [-2.47, 1.02, 26.54], [-5.37, 2.01, 27.48], [-1.43, 4.25, 28.84], [-3.2, 0.97, 28.85], [-4.7, 5.28, 26.87], [-7.0, 1.13, 7.48], [-7.01, 4.35, 7.27], [-9.81, 6.27, 8.3], [-8.41, 4.51, 9.15], [-11.2, 4.5, 9.15], [-7.0, 2.8, 10.02], [-9.81, 4.59, 11.1], [-9.81, 1.38, 11.2], [-7.01, 4.12, 12.91], [-7.01, 0.94, 13.0], [-9.81, 2.68, 14.1], [-8.41, 0.95, 14.91], [0.0, 0.95, 14.91], [-7.01, 5.54, 15.71], [-9.81, 0.96, 16.82], [-9.81, 4.1, 16.91], [-7.01, 0.49, 18.63], [-7.01, 3.63, 18.72], [-9.81, 5.36, 19.82], [-8.41, 3.63, 20.63], [0.0, 3.63, 20.63], [-7.01, 1.9, 21.43], [-9.81, 3.64, 22.54], [-9.81, 0.46, 22.63], [-6.95, 3.01, 24.29], [-6.79, 6.09, 24.53], [-9.14, 2.97, 26.5], [-7.71, 3.26, 28.39], [0.11, 1.52, 26.6], [-6.78, 0.61, 28.78], [-10.72, 1.0, 28.92], [-8.88, 5.97, 26.78], [-3.2, 1.1, 40.56], [-3.2, 5.3, 39.65], [-5.08, 0.02, 38.98], [-3.21, 5.3, 37.45], [-5.07, 0.02, 36.69], [-3.2, 1.06, 35.95], [-5.07, -0.0, 34.43], [-3.2, 1.05, 33.76], [-3.2, 5.22, 32.94], [-3.23, 1.05, 31.58], [-3.05, 5.28, 30.67], [-5.08, -0.13, 31.16], [-6.94, 1.1, 40.56], [-6.94, 5.3, 39.65], [-8.81, 0.02, 38.98], [-6.94, 5.3, 37.45], [-8.81, 0.02, 36.69], [-6.94, 1.06, 35.95], [-8.8, -0.0, 34.43], [-6.94, 1.08, 33.77], [-6.95, 5.29, 32.98], [-6.97, 1.22, 31.57], [-6.99, 5.27, 30.75], [-8.86, -0.11, 31.0], [-5.07, 4.26, 40.56], [-5.07, 2.14, 39.65], [-6.95, 3.18, 38.98], [-5.07, 2.14, 37.45], [-6.94, 3.18, 36.69], [-5.07, 4.22, 35.95], [-6.94, 3.19, 34.42], [-5.08, 4.18, 33.75], [-5.05, 2.06, 32.93], [-5.36, 3.98, 31.5], [-5.06, 1.94, 30.55], [-6.8, 3.36, 29.78], [-10.68, 1.1, 40.56], [-10.68, 5.3, 39.65], [-1.34, 0.02, 38.98], [-10.68, 5.3, 37.45], [-1.34, 0.02, 36.69], [-10.68, 1.06, 35.95], [-1.34, -0.0, 34.44], [-10.68, 1.04, 33.76], [-10.67, 5.21, 32.92], [-10.67, 1.02, 31.6], [-10.82, 5.25, 30.59], [-1.33, 0.01, 31.18], [-8.81, 4.26, 40.56], [-8.81, 2.14, 39.65], [-10.68, 3.18, 38.98], [-8.81, 2.14, 37.45], [-10.68, 3.18, 36.69], [-8.81, 4.22, 35.95], [-10.67, 3.15, 34.44], [-8.81, 4.18, 33.76], [-8.84, 2.06, 32.94], [-8.62, 4.01, 31.55], [-8.88, 1.98, 30.56], [-10.64, 3.14, 30.88], [-1.34, 4.26, 40.56], [-1.34, 2.14, 39.65], [-3.21, 3.18, 38.98], [-1.34, 2.14, 37.45], [-3.2, 3.18, 36.69], [-1.34, 4.22, 35.95], [-3.21, 3.17, 34.43], [-1.33, 4.19, 33.79], [-1.34, 2.09, 32.93], [-1.35, 4.17, 31.63], [-1.36, 2.14, 30.53], [-3.32, 3.16, 30.87]], "largest_force_eV_per_A": 0.039}, "notes_on_the_results": {"warnings": ["The Fermi level has reached r²SCAN's own conduction band, whose carriers hold it back, so the barriers are less sure. The edges are read just behind the relaxed atoms.", "A negative barrier's size isn't reliable, since the edges were corrected after the charge had settled, and the k-mesh misses the band's extremum. It means that there is little or no barrier, and that the other is about the gap.", "The joined cell has rearranged, moving an atom of Pd in BaPdS₂ by 3.9 Å, and another search could end elsewhere.", "The crystals have begun to react or mix, and the values include that. These atoms have lost at least half of their shortest bonds to their own crystal, and are bonded to the other: 2 S of BaPdS₂ (from Pd to Dy) and 1 Pd of BaPdS₂ (from S to H)."]}, "run_times": ["structure search with the learned potential PET-MAD and D3 (136 atoms): 370 s on 16 vCPUs (AMD EPYC).", "r²SCAN+rVV10 potentials and edges of a bulk crystal in our DFT code (8 atoms): 9 s on 16 vCPUs (Intel Xeon).", "HSE06 band edges of a bulk crystal in our DFT code (8 atoms): 12 s on 16 vCPUs (AMD EPYC).", "r²SCAN+rVV10 relaxation of a slab in our DFT code, 3 runs (64 to 136 atoms): 39 to 1,435 s each on 16 vCPUs (AMD EPYC, Intel Xeon).", "r²SCAN+rVV10 single point of a slab in our DFT code, 3 runs (64 to 136 atoms): 26 to 256 s each on 16 vCPUs (AMD EPYC)."]}